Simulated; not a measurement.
{"material": "Fd-3m Fe₃O₄(100) on R-3m NaYS₂(10-14)", "family": "metals on semiconductors and insulators", "design": {"substrate": "NaYS2", "film": "Fe3O4", "fit": 1}, "method": "One abrupt interface between two stoichiometric slabs in vacuum, at 0 K, with the film strained to the substrate. Indices are on the axes of each space group's standard setting. Each crystal was relaxed beforehand in r²SCAN+rVV10 in VASP. The learned potential PET-MAD ranked its faces and endings, and with D3 chose the arrangement, and but for magnetic metals and some other magnets set the film's thinning and inner displacements and each slab's far face, which DFT holds as they are. r²SCAN+rVV10 in our DFT code (PAW, 480 eV, dipole correction) relaxed up to 6 Å on each side of the interface, and the same atoms of each slab alone, for up to three pairs of endings. The values are those of the pair with the highest work of separation less the cost of its two cuts, which is the potential's less what the bare slabs gain in DFT. Band edges are those of the unstrained bulk crystals in HSE06, plus any spin–orbit shift from r²SCAN in VASP, lined up by the atoms' potentials in each slab's middle, and followed to the interface along any field there.", "check_against_measurements": {"summary": "The barriers were compared with published measurements on 249 pairs, whatever face was measured and with a pair's two barriers related by its measured gap, and were 0.45 eV off for electrons and 0.53 for holes (root mean square), with the largest misses on wide gaps. Their differences between two substrates under one metal beat predicting none, though for electrons only narrowly without the gaps of over 5 eV, but those between two metals on one substrate didn't: they were 0.44 eV off against 0.38, though 70% of those measured at 0.2 eV or more had the right sign. The works were compared with those of 62 pairs, mostly from liquid drops on ceramics or glass and then raised by 28% (the median by which the solid metals' calculated surface energies exceed their liquids' measured surface tensions), and were 0.76 J/m² too high on average, most of all on nitrides, SiC and diamond, and their differences were worse than predicting none (1.04 against 0.54 J/m²). The dipole is unchecked. Where two metals' barriers were calculated to differ by 0.65 eV or more, the measured difference was typically a third of that, so a ranking of metals is the calculation's, and may not hold in real contacts. The 25 electron barriers that were calculated at 0.6 eV or less, with 1.5 eV or more for holes, were 0.5 eV too low on average. About a fifth of the library was added after this comparison: most of its magnets, ordered alloys and semimetals, every crystal of over 24 atoms, and those with Pr, Nd or a noble gas. Eleven electron barriers with those metals, seven of them Cr's, were then 0.77 eV off, or 0.43 without Cr on BN, which was 2.2 eV too low. Three more were stopped unfinished.", "properties": {"electron barrier": {"bar": "missed, with an error in a change of substrate of 0.63 eV, against a bar of 0.40 and 1.31 for predicting no change", "least_change_taken_as_resolved": "0.65 eV"}, "hole barrier": {"bar": "missed, with an error in a change of substrate of 0.80 eV, against a bar of 0.40 and 1.71 for predicting no change", "least_change_taken_as_resolved": "0.8 eV"}}, "failed": {"a barrier's change between two metals on one substrate": "an error of 0.44 eV, against a bar of 0.40 and 0.38 for predicting no change", "work of separation": "an error in a change of 1.04 J/m², against a bar of 0.45 and 0.54 for predicting no change"}}, "known_limit": "Against measurements of liquid metals on crystals with a gap, this method's works of separation did worse than predicting no change. They are those of ideal, clean faces, and can be many times the measured ones, above all on diamond, SiC and nitrides. Our DFT code often warns that a k-mesh, which is shifted off Γ, lacks the crystal's symmetry. For 107 bulk crystals with that warning, the HSE06 gaps were within 0.1 eV of VASP's. Its effect on the slabs is untested.", "warnings": ["r²SCAN often makes a magnetic metal's moments too large, as it may Fe₃O₄'s.", "Nothing tests how far the two crystals would react in time, or whether this interface could be grown. Other faces, endings or oxygen contents can give very different values."], "substrate": {"formula": "NaYS2", "space_group": "R-3m", "lattice_lengths_A": [3.959, 3.959, 19.667], "face": "(10-14)", "cells_in_the_ending": 1, "outer_planes_before_relaxing": "NaYS₂, NaYS₂ at 2.9 Å", "on_the_relaxed_bare_face": "each element's outermost atom lies at a depth of 0.0 Å for S, 0.1 Å for Na and 0.3 Å for Y", "hse06_gap_eV": 3.18, "r2scan_rvv10_gap_without_spin_orbit_coupling_eV": 2.63, "spin_orbit_coupling_included": true, "bare_ionisation_energy_eV": 5.79, "bare_electron_affinity_eV": 2.61}, "film": {"formula": "Fe3O4", "space_group": "Fd-3m", "lattice_lengths_A": [8.33, 8.33, 8.33], "face": "(100)", "cells_in_the_ending": 1, "outer_planes_before_relaxing": "Fe, Fe₂O₄ at 1.0 Å, Fe at 2.1 Å", "on_the_relaxed_bare_face": "each element's outermost atom lies at a depth of 0.0 Å for Fe and 0.3 Å for O", "note": "The lattice lengths are the unstrained crystal's, and the bare levels the strained film's.", "bare_work_function_eV": 3.37}, "fit": "2 cells of Fe₃O₄(100) on 2 of NaYS₂(10-14), with [010] along [1-210], in 63.3 Å² and 140 atoms; the film is strained by −4.1% and −5.0% in the plane and +5.0% along its normal", "values": {"electron_barrier_eV": 1.11, "hole_barrier_eV": 2.07, "work_of_separation_J_per_m2": 1.03, "shortest_distance_across_A": 2.2, "interface_dipole_eV": -0.35}, "standard_errors": {}, "definitions": {"electron_barrier_eV": "The substrate's conduction edge less the Fermi level.", "hole_barrier_eV": "The Fermi level less the substrate's valence edge.", "work_of_separation_J_per_m2": "The energy to part the interface into two relaxed slabs, with the film still strained.", "shortest_distance_across_A": "The shortest distance between an atom of the substrate and one of the film.", "interface_dipole_eV": "How far joining raises the film's levels against the substrate's, from where a common vacuum level puts them."}, "search": ["the learned potential PET-MAD, with D3's dispersion, relaxed 32 placings of 2 pairs of endings, and has a work of separation of 1.53 J/m² for this one", "NaYS₂ ends, before relaxing and in one cell of its face, in NaYS₂, NaYS₂ at 2.9 Å", "Fe₃O₄ ends, before relaxing and in one cell of its face, in Fe, Fe₂O₄ at 1.0 Å, Fe at 2.1 Å", "the potential has no spin, and was given V in place of Fe", "in the search, magnetic Fe₃O₄ kept its bulk's structure throughout"], "other_endings": ["in the same DFT with Fe₃O₄ ending in Fe₂O₄, Fe at 1.1 Å, Fe₂O₄ at 2.1 Å, which ranks 0.59 J/m² behind: electron barrier 2.62 eV, hole barrier 0.56 eV, dipole −0.44 eV and work of separation 0.82 J/m², with a bare work function of 4.78 eV for Fe₃O₄ and Fe–S nearest across (its joined cell's furthest atom, of Na, moved 1.13 Å)"], "bonding": "shortest distance across 2.20 Å (Fe–S, the film's atom first); contacts within 1.17 times their covalent radii and 0.7 Å of both atoms' shortest: Fe–S 3.2 per nm² at 2.20–2.22 Å, O–Y 3.2 per nm² at 2.34–2.46 Å, Fe–Y 3.2 per nm² at 3.27–3.71 Å", "magnetism": ["bulk Fe₃O₄ is ferrimagnetic, with 3.8 µB on Fe (opposed) and 3.8 µB on Fe and 4.0 µB for each formula unit, which came lowest from 7 collinear starts in VASP's r²SCAN before it was relaxed, by 116 meV for each magnetic atom; longer and non-collinear orders weren't tried, and the real crystal's may differ", "in our DFT code's spheres, which differ from VASP's, its magnetic atoms nearest the interface have 2.9 to 3.3 µB on Fe, against 3.2 to 3.4 µB on Fe at the bare face; inside the slab they have 3.4 to 3.5 µB on Fe", "with spins started as in the bulk, the joined cell has 51.5 µB, and its parts 51.5"], "moments_of_the_structures_atoms_bohr_magnetons": [0.0, 0.0, -0.0, 0.0, -0.0, -0.0, -0.0, -0.0, -0.0, -0.0, -0.0, -0.0, -0.0, -0.0, -0.0, -0.0, -0.0, -0.0, -0.0, -0.0, -0.0, -0.0, -0.0, -0.0, 0.0, 0.0, -0.03, -0.05, 0.0, 0.0, -0.0, -0.0, -0.0, -0.0, -0.0, -0.0, -0.0, -0.0, -0.0, -0.0, -0.0, -0.0, -0.0, -0.0, -0.0, -0.0, -0.0, -0.0, -0.0, 0.0, -0.01, -0.01, -0.05, -0.0, 0.02, 0.03, 0.05, 0.05, 3.66, 3.65, 0.44, 0.44, -3.45, 0.11, 0.11, 3.63, 3.64, 0.14, 0.14, -3.44, 0.09, 0.08, 3.53, 3.54, 0.07, 0.08, -3.45, 0.07, 0.06, 3.48, 3.48, 0.07, 0.07, -3.46, 0.09, 0.05, 3.49, 3.47, 0.09, 0.05, -3.49, 0.06, 0.03, 3.26, 3.42, -0.02, 0.01, -2.92, 0.05, 0.05, 3.66, 3.65, 0.44, 0.44, -3.45, 0.11, 0.11, 3.63, 3.64, 0.14, 0.14, -3.45, 0.09, 0.08, 3.54, 3.53, 0.07, 0.08, -3.46, 0.08, 0.06, 3.46, 3.47, 0.06, 0.07, -3.46, 0.07, 0.09, 3.47, 3.47, 0.08, 0.08, -3.45, 0.07, 0.06, 3.26, 3.45, 0.02, 0.03, -2.93], "structure": {"cell_A": [[7.917, 0.0, 0.0], [0.0, 7.992, 0.0], [0.0, 0.0, 44.8]], "symbols": "S Na Y S S Na Y S S Na Y S S Na Y S S Na Y S S Na Y S S Na Y S S Na Y S S Na Y S S Na Y S S Na Y S S Na Y S S Na Y S S Na Y S O O Fe Fe O O Fe O O Fe Fe O O Fe O O Fe Fe O O Fe O O Fe Fe O O Fe O O Fe Fe O O Fe O O Fe Fe O O Fe O O Fe Fe O O Fe O O Fe Fe O O Fe O O Fe Fe O O Fe O O Fe Fe O O Fe O O Fe Fe O O Fe O O Fe Fe O O Fe", "substrate_atoms": 56, "positions_from_the_learned_potential_A": [[1.98, 6.35, 6.85], [3.96, 4.25, 6.97], [3.96, 0.13, 7.14], [1.98, 2.05, 7.05], [3.96, 0.29, 9.78], [1.98, 6.17, 9.77], [1.98, 2.21, 9.78], [3.96, 4.09, 9.87], [1.98, 2.25, 12.54], [3.96, 0.15, 12.61], [3.96, 4.14, 12.61], [1.98, 6.04, 12.68], [3.96, 4.21, 15.35], [1.98, 2.11, 15.42], [1.98, 6.11, 15.42], [3.96, 0.01, 15.5], [1.98, 6.17, 18.17], [3.96, 4.07, 18.24], [3.96, 0.07, 18.24], [1.98, 1.97, 18.31], [3.96, 0.12, 20.97], [2.01, 5.98, 20.91], [2.03, 2.05, 21.08], [3.96, 3.9, 21.26], [1.94, 2.07, 24.01], [7.9, 7.94, 23.92], [7.9, 3.96, 23.75], [1.99, 5.86, 23.68], [5.94, 6.35, 6.85], [0.0, 4.25, 6.97], [0.0, 0.13, 7.14], [5.94, 2.05, 7.05], [0.0, 0.29, 9.78], [5.94, 6.17, 9.77], [5.94, 2.21, 9.78], [7.92, 4.09, 9.87], [5.94, 2.25, 12.54], [7.92, 0.15, 12.61], [7.92, 4.14, 12.61], [5.94, 6.04, 12.68], [7.92, 4.21, 15.35], [5.94, 2.11, 15.42], [5.94, 6.11, 15.42], [7.92, 0.01, 15.5], [5.94, 6.17, 18.17], [7.92, 4.07, 18.24], [7.92, 0.07, 18.24], [5.94, 1.97, 18.31], [7.92, 0.15, 21.02], [5.89, 5.98, 21.03], [5.9, 2.07, 20.96], [7.91, 3.93, 21.1], [5.9, 2.03, 23.68], [3.98, 7.87, 23.66], [3.88, 3.95, 24.81], [5.99, 5.75, 24.38], [6.8, 0.99, 37.95], [4.89, 2.91, 37.95], [6.83, 2.95, 37.91], [4.86, 0.95, 37.91], [2.91, 0.91, 37.87], [4.82, 6.98, 37.87], [3.87, 3.95, 36.81], [4.82, 0.91, 35.76], [6.87, 2.99, 35.76], [0.9, 2.95, 35.72], [6.83, 4.95, 35.72], [4.89, 4.98, 35.68], [2.84, 2.91, 35.68], [5.85, 1.95, 34.63], [2.84, 0.99, 33.58], [4.89, 6.91, 33.58], [2.88, 2.95, 33.54], [4.86, 4.95, 33.54], [6.87, 0.91, 33.49], [4.82, 2.99, 33.49], [3.87, 7.94, 32.44], [4.82, 4.91, 31.39], [2.91, 2.99, 31.39], [4.86, 2.95, 31.35], [6.83, 0.95, 31.35], [4.89, 0.99, 31.31], [6.8, 2.91, 31.31], [5.85, 5.95, 30.26], [6.8, 0.99, 29.2], [4.89, 2.91, 29.2], [6.83, 2.95, 29.16], [4.86, 0.95, 29.16], [2.91, 0.91, 29.12], [0.86, 2.99, 29.12], [3.87, 3.95, 28.07], [4.82, 0.91, 27.02], [6.87, 2.99, 27.02], [0.9, 2.95, 26.98], [6.83, 4.95, 26.98], [4.89, 4.98, 26.94], [2.84, 2.91, 26.94], [5.85, 1.95, 25.88], [2.84, 4.98, 37.95], [0.93, 6.91, 37.95], [2.88, 6.94, 37.91], [0.9, 4.95, 37.91], [6.87, 4.91, 37.87], [0.86, 2.99, 37.87], [7.82, 7.94, 36.81], [0.86, 4.91, 35.76], [2.91, 6.98, 35.76], [4.86, 6.94, 35.72], [2.88, 0.95, 35.72], [0.93, 0.99, 35.68], [6.8, 6.91, 35.68], [1.89, 5.95, 34.63], [6.8, 4.98, 33.58], [0.93, 2.91, 33.58], [6.83, 6.94, 33.54], [0.9, 0.95, 33.54], [2.91, 4.91, 33.49], [0.86, 6.98, 33.49], [7.82, 3.95, 32.44], [0.86, 0.91, 31.39], [6.87, 6.98, 31.39], [0.9, 6.94, 31.35], [2.88, 4.95, 31.35], [0.93, 4.98, 31.31], [2.84, 6.91, 31.31], [1.89, 1.95, 30.26], [2.84, 4.98, 29.2], [0.93, 6.91, 29.2], [2.88, 6.94, 29.16], [0.9, 4.95, 29.16], [6.87, 4.91, 29.12], [4.82, 6.98, 29.12], [7.82, 7.94, 28.07], [0.86, 4.91, 27.02], [2.91, 6.98, 27.02], [4.86, 6.94, 26.98], [2.88, 0.95, 26.98], [0.93, 0.99, 26.94], [6.8, 6.91, 26.94], [1.89, 5.95, 25.88]], "relaxed_positions_A": [[1.98, 6.35, 6.85], [3.96, 4.25, 6.97], [3.96, 0.13, 7.14], [1.98, 2.05, 7.05], [3.96, 0.29, 9.78], [1.98, 6.17, 9.77], [1.98, 2.21, 9.78], [3.96, 4.09, 9.87], [1.98, 2.25, 12.54], [3.96, 0.15, 12.61], [3.96, 4.14, 12.61], [1.98, 6.04, 12.68], [3.96, 4.21, 15.35], [1.98, 2.11, 15.42], [1.98, 6.11, 15.42], [3.96, 0.01, 15.5], [1.98, 6.17, 18.17], [3.96, 4.07, 18.24], [3.96, 0.07, 18.24], [1.98, 1.97, 18.31], [3.98, 0.12, 20.97], [2.04, 5.99, 20.97], [2.04, 2.05, 21.08], [3.98, 3.89, 21.19], [2.01, 2.09, 23.83], [7.93, 7.96, 24.02], [7.95, 3.99, 23.75], [2.06, 5.85, 23.8], [5.94, 6.35, 6.85], [0.0, 4.25, 6.97], [0.0, 0.13, 7.14], [5.94, 2.05, 7.05], [0.0, 0.29, 9.78], [5.94, 6.17, 9.77], [5.94, 2.21, 9.78], [7.92, 4.09, 9.87], [5.94, 2.25, 12.54], [7.92, 0.15, 12.61], [7.92, 4.14, 12.61], [5.94, 6.04, 12.68], [7.92, 4.21, 15.35], [5.94, 2.11, 15.42], [5.94, 6.11, 15.42], [7.92, 0.01, 15.5], [5.94, 6.17, 18.17], [7.92, 4.07, 18.24], [7.92, 0.07, 18.24], [5.94, 1.97, 18.31], [7.92, 0.15, 20.99], [5.92, 5.99, 21.14], [5.91, 2.05, 20.99], [7.93, 3.92, 21.12], [5.94, 2.03, 23.79], [4.02, 7.89, 23.71], [3.95, 3.96, 24.68], [5.99, 5.74, 24.05], [6.66, 1.2, 37.95], [4.76, 3.12, 37.95], [6.7, 3.16, 37.91], [4.72, 1.16, 37.91], [2.78, 1.12, 37.87], [4.68, 7.19, 37.87], [3.73, 4.16, 36.82], [4.68, 1.12, 35.77], [6.74, 3.19, 35.77], [0.76, 3.16, 35.72], [6.7, 5.16, 35.72], [4.76, 5.19, 35.68], [2.7, 3.12, 35.68], [5.71, 2.16, 34.63], [2.7, 1.2, 33.58], [4.76, 7.12, 33.58], [2.74, 3.16, 33.54], [4.72, 5.16, 33.54], [6.74, 1.12, 33.5], [4.68, 3.19, 33.5], [3.73, 8.15, 32.45], [4.64, 5.09, 31.42], [2.66, 3.17, 31.45], [4.64, 3.13, 31.4], [6.65, 1.17, 31.2], [4.7, 1.18, 31.24], [6.65, 3.15, 31.29], [5.67, 6.12, 30.26], [6.66, 1.08, 29.16], [4.7, 3.05, 29.2], [6.66, 3.06, 29.25], [4.64, 1.09, 29.02], [2.66, 1.1, 29.08], [0.69, 3.17, 29.07], [3.71, 4.06, 27.99], [4.7, 1.02, 26.97], [6.75, 3.17, 27.04], [0.81, 3.03, 26.77], [6.64, 5.12, 27.03], [4.65, 5.0, 26.66], [2.8, 3.06, 26.66], [5.92, 1.93, 26.01], [2.7, 5.19, 37.95], [0.8, 7.12, 37.95], [2.74, 7.15, 37.91], [0.76, 5.16, 37.91], [6.74, 5.12, 37.87], [0.72, 3.19, 37.87], [7.69, 8.15, 36.82], [0.72, 5.12, 35.77], [2.78, 7.19, 35.77], [4.72, 7.15, 35.72], [2.74, 1.16, 35.72], [0.8, 1.2, 35.68], [6.66, 7.12, 35.68], [1.75, 6.15, 34.63], [6.66, 5.19, 33.58], [0.8, 3.12, 33.58], [6.7, 7.15, 33.54], [0.76, 1.16, 33.54], [2.78, 5.12, 33.5], [0.72, 7.19, 33.5], [7.69, 4.16, 32.45], [0.68, 1.1, 31.42], [6.62, 7.16, 31.45], [0.68, 7.13, 31.39], [2.68, 5.16, 31.21], [0.73, 5.19, 31.24], [2.7, 7.14, 31.3], [1.69, 2.16, 30.26], [2.69, 5.07, 29.16], [0.73, 7.05, 29.18], [2.67, 7.06, 29.29], [0.66, 5.1, 29.0], [6.59, 5.07, 29.05], [4.63, 7.12, 29.09], [7.7, 8.1, 27.95], [0.72, 5.0, 26.91], [2.79, 7.18, 27.06], [4.75, 6.97, 27.02], [2.73, 1.13, 27.09], [0.77, 1.13, 26.76], [6.65, 7.03, 26.89], [1.79, 6.13, 25.96]], "largest_force_eV_per_A": 0.068}, "run_times": ["structure search with the learned potential PET-MAD and D3 (140 atoms): 215 s on 16 vCPUs (AMD EPYC).", "r²SCAN+rVV10 potentials and edges of a bulk crystal in our DFT code (4 atoms): 6 s on 16 vCPUs (AMD EPYC).", "HSE06 band edges of a bulk crystal in our DFT code (4 atoms): 6 s on 16 vCPUs (AMD EPYC).", "r²SCAN+rVV10 relaxation of a slab in our DFT code, 6 runs (56 to 140 atoms): 30 to 2,690 s each on 16 vCPUs (AMD EPYC, Intel Xeon).", "r²SCAN+rVV10 single point of a slab in our DFT code, 2 runs (140 atoms): 361 to 840 s each on 60 vCPUs (Intel Xeon).", "r²SCAN+rVV10 single point of a slab in our DFT code, 3 runs (56 to 84 atoms): 64 to 281 s each on 16 vCPUs (AMD EPYC, Intel Xeon)."]}